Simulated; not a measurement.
{"formula": "Ba3InBi3", "space_group": "Pnma", "property": "orbital make-up of the electronic states", "method": {"name": "r²SCAN+rVV10, with Löwdin's projections of the states", "program": "our DFT code", "known_error": "In our tests on 61 crystals, our DFT code and VASP agreed within 0.05 eV on a centre and 1 point on a share nine times in ten, but another choice of orbitals often changes a share by 10 to 60% of itself, and typically moves a centre by 0.1 eV, or by 0.3 for an early metal's d and 0.7 for a metal's p."}, "notes": ["Our DFT code projects the states on free atoms' orbitals, made orthogonal by Löwdin's method, and our own script averages over energy, so counts and shares are approximate.", "A shell's centre is the mean energy of the middle 80% of its filled states, over all its element's atoms, and its marks are the means around their 10% and 90% points. Its count includes its share of the bonds, so a formally empty shell has one too.", "Energies are from the Fermi level, and states are counted down to −17 eV. A shell may have gaps between its marks, so its centre is a mean and needn't be a level. Weight in a distant band can pull a mark far out, and the centre too.", "Densities of states are of both spins, and are converged to about 5%, except beside narrow peaks and in dips. Those at the Fermi level are averaged over about 0.1 eV, so beside a steep edge they take in its tail.", "The rest of the states lies in shells that aren't named, such as most elements' outer s, or in no orbital, as between the atoms. Most metals' empty p shells aren't projected on, so their neighbours' counts and shares take in part of that weight.", "The empty d shell of Ba is projected on for the shares, and not for the counts.", "The d shell of Ba is wide enough to take in part of the neighbours' states, so its weight at the Fermi level can be too high.", "These states are calculated without spin–orbit coupling, which would split Ba 5p, Bi 6p and In 5p.", "The remaining notes are on the crystal's structure and ground state.", "The ground state's band edges weren't searched for again with spin–orbit coupling, so its gap with that may be too wide. The ground state's two gaps alone don't show whether spin–orbit coupling has inverted the bands."], "caution": "The crystal's structure or ground state is in some doubt; see the notes after the results.", "structure": {"cell": {"a": 14.591, "b": 5.017, "c": 15.573}, "sites": [["Ba", "4c", 0.0637, 0.25, 0.1128], ["Ba", "4c", 0.2743, 0.25, 0.2822], ["Ba", "4c", 0.3575, 0.25, 0.9931], ["In", "4c", 0.0668, 0.25, 0.7016], ["Bi", "4c", 0.0381, 0.25, 0.3494], ["Bi", "4c", 0.1074, 0.25, 0.89], ["Bi", "4c", 0.25, 0.25, 0.6152]], "relaxed_in": "r²SCAN+rVV10", "starting_structure": "a guess, made by putting other elements into another crystal's structure, and relaxing or resizing it with learned potentials"}, "values": {"filled_shells": {"Ba 5p": {"electrons_per_atom": 6.0, "centre_eV": -13.92, "lower_mark_eV": -14.1, "upper_mark_eV": -13.5}, "In 5s": {"electrons_per_atom": 1.2, "centre_eV": -5.63, "lower_mark_eV": -9.4, "upper_mark_eV": -4.8}, "In 5p": {"electrons_per_atom": 2.0, "centre_eV": null, "lower_mark_eV": null, "upper_mark_eV": -1.5}, "Bi 6s": {"electrons_per_atom": 1.8, "centre_eV": -10.23, "lower_mark_eV": -11.2, "upper_mark_eV": -8.8}, "Bi 6p": {"electrons_per_atom": 4.4, "centre_eV": -1.55, "lower_mark_eV": -3.6, "upper_mark_eV": -0.7}}, "states_at_the_fermi_level_per_eV_per_atom": 0.01, "mean_states_per_eV_per_atom_in_ranges_from_the_fermi_level": {"−1.5 to 0 eV": 0.77, "−0.3 to 0 eV": 0.058, "0 to 0.3 eV": 0.02, "0 to 1.5 eV": 0.36}, "shares_at_the_fermi_level_percent": {"Bi 6p": 66, "Ba 5d": 13, "In 5s": 10, "In 5p": 4, "Bi 6s": 2, "the rest": 6}, "states_at_the_fermi_level_per_eV_per_atom_of_its_element": {"Ba 5d": 0.003, "In 5s": 0.007, "In 5p": 0.003, "Bi 6s": 0.0, "Bi 6p": 0.015}}, "ground_state": {"method": "r²SCAN+rVV10", "program": "our DFT code", "energy_above_hull_meV_per_atom": 0, "magnetic_order": "none"}, "notes_on_the_results": {"notes": ["Part of In 5p lies far down, among the s bands, which pull its lower mark down to −10.9 eV, and can pull its centre too, which comes out at −3.50 eV, so neither is given as a value.", "Within 1.5 eV of the Fermi level the density of states, per eV and atom and averaged over about 0.1 eV, is highest (1.43) at −1.15 eV. It stays above half of that from −2.43 to −0.58 eV, which reaches beyond those 1.5 eV. Within 1.5 eV of the Fermi level it is lowest (0.006) at +0.05 eV.", "The remaining notes are on the crystal's structure and ground state.", "The ground state's bands, in r²SCAN+rVV10, touch or overlap only slightly, and that functional can close a real gap."]}, "run_times": {"this_property": ["Our DFT code, r²SCAN+rVV10 single point with density of states, 2 runs (28 atoms, 63 k-points, 325-point k-mesh for the density of states): 1.9 to 2.0 min each on 16 vCPUs (AMD EPYC).", "Of these, the runs added for the analysis of the shells (methods run: r²SCAN+rVV10) used 30 vCPU-minutes.", "Of these, the runs added for the analysis of the Fermi level (methods run: r²SCAN+rVV10) used 32 vCPU-minutes.", "A calculation may also rest on runs that weren't added for it."]}}